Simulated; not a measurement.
{"formula": "HfGeCl6", "space_group": "P-31c", "property": "Bader charges", "method": {"name": "r²SCAN+rVV10, with Bader's analysis of the density", "program": "our DFT code", "known_error": "In our tests on over 100 crystals, our DFT code's and VASP's mean charges of an element differed by 0.01 e in the median, and by about 0.3 e at most, in perchlorates, where our DFT code's match a calculation with all the electrons."}, "notes": ["A Bader charge is not an oxidation state: in a salt it's usually smaller, and in an alloy it also counts how the atoms share the space.", "Our own script averages the atoms' charges, and gives any maximum of the density on a bond between two like atoms of a non-metal or metalloid to those atoms.", "The values leave out spin–orbit coupling.", "The remaining notes are on the crystal's structure and ground state.", "The gap of a halide in r²SCAN+rVV10 is typically 25 to 35% too narrow, by our tests."], "structure": {"cell": {"a": 6.539, "c": 11.545}, "sites": [["Hf", "2c", "1/3", "2/3", 0.25], ["Ge", "2a", 0, 0, 0.25], ["Cl", "12i", 0.0299, 0.3551, 0.1279]], "relaxed_in": "r²SCAN+rVV10", "starting_structure": "a guess, made by putting other elements into another crystal's structure, and relaxing or resizing it with learned potentials"}, "values": {"mean_charges_e": {"Hf": 2.47, "Ge": 1.21, "Cl": -0.61}, "mean_basin_volumes_Å3": {"Hf": 11.5, "Ge": 15.9, "Cl": 30.8}}, "ground_state": {"method": "r²SCAN+rVV10", "program": "our DFT code", "energy_above_hull_meV_per_atom": 0, "magnetic_order": "none"}, "run_times": {"this_property": ["Our DFT code, r²SCAN+rVV10 single point with Bader charges (16 atoms, 144 k-points): 9 s on 16 vCPUs (AMD EPYC)."]}}